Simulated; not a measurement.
{"reaction": "SiHCl2CH2CH3 + Zn(C2H5)2 → SiCl2(CH2CH3)2 + ZnH(C2H5)", "what": "Exchange of ligands in the gas: H on Si changes places with C2H5 on the Zn of Zn(C2H5)2.", "about": "One reaction of two uncharged molecules in the gas. The first is a precursor for atomic layer or chemical vapour deposition, a fragment of one or the product of its earlier exchanges, and the other a co-reactant, etchant, by-product or radical that it may meet. Such reactions run where doses overlap, and are only analogues of those on a surface. The reaction was listed by rule, so the same pair may react faster in another way, and its molecules may never have been made. Each is taken as a monomer, though some, such as BH3 and many of Al's, dimerise. Formulas show which atoms are joined, and no multiple bonds.", "method": {"program": "PySCF 2.15.1, in Gaussian basis sets with density fitting. Elements beyond Kr have scalar-relativistic core potentials, and lighter ones no relativity.", "search": "The learned potential OrbMol-v2 searched each molecule's shapes, conformers and spins. It sought the path from random guesses with the bonds half made, and by drawing the free molecules together, and followed each saddle down on both sides. Isomers of one complex are taken to interconvert freely.", "structures": "The lowest few forms of each molecule and the lowest path's saddles were relaxed in ωB97X-D3(BJ), in def2-TZVP with def2-SVP on C and H. So were that path's intermediates, and the reactants' complex and the deepest one where the potential binds them by over 34 kJ/mol, in one whole spin. That functional also gave the harmonic vibrations (by finite differences), the dipoles, the Mayer bond orders and the Hirshfeld charges, whose free atoms are spherical, spin-restricted Hartree–Fock ones.", "energies": "Single points on those structures in def2-TZVPD, with no counterpoise correction. ωB97M-V is the main method, and each molecule has the spin that is lowest in it. Open shells are unrestricted, and so is a singlet saddle, pair's complex or molecule with a partly filled d shell, where ωB97X-D3(BJ) finds that lower. Those states were tested for stability only in that functional, from which the others start. The d⁰ molecules of Cr, Ru and Os were tested too, unless a doubt says otherwise, but are taken as open shells only where all four functionals prefer that by 8 kJ/mol or more, since exact exchange favours it. Other singlet molecules are restricted and untested. r²SCAN has no exact exchange, and usually puts barriers too low. Spin–orbit coupling is left out, but for the levels of free O, OH and halogen atoms, which are from separate first-order PBE0 runs in our DFT code.", "CCSD(T)": "On restricted Hartree–Fock orbitals with a frozen core, in def2-TZVPP, plus MP2's change on going to def2-QZVPP. It isn't extrapolated to a complete basis. Transition metals' outer s and p shells, and the d shells of Ga to Br and In to I, are correlated in these valence bases with no counterpoise correction, which overbinds their saddles and complexes (by up to 26 kJ/mol, or 39%, in a few tests in MP2).", "thermal_terms": "Ideal gases at 1 bar, of rigid rotors with unscaled harmonic vibrations, each in one conformer. The entropy of modes under about 100 cm⁻¹ is damped by Grimme's formula. All the methods share these terms.", "rates": "Transition-state theory from the free reactants over each saddle, with Eckart's tunnelling. That is in series with their meeting, as hard spheres 5 Å across, and with the products' parting, by detailed balance with such a meeting (or for a single product, with its falling apart at kT/h). They're forward rates, in the limit of high pressure, with any complex in a steady state. An error of 10 kJ/mol changes one eightfold at 300 °C. The shared entropies' error can be tenfold too, and isn't in the spread."}, "known_errors": ["Against measurements on small molecules, ωB97M-V missed three of our five marks. Its reaction enthalpies are off by 7 kJ/mol on average (8%) in 27 cases with no transition metal, which passed, and by 20 (24%) in 14 with one, which missed. Its 16 rates of abstraction are off threefold on average, which passed. Its 12 other rates are off twentyfold, and their changes between like cases by 106%, which missed. The worst are its only two of transition metals: Ti(NMe2)4 with NH3 is ten million times too slow, for no known reason, and Fe(CO)4 with H2, which changes spin, 20,000 times too fast. Its 20 activation energies are off by 7 kJ/mol (42%), which missed. In that order CCSD(T), which lacks that Ti case, is off by 6%, 16%, elevenfold, eightfold and 21%. Four more cases have no calculated rate. Nearly all the rates are of silanes and germanes, and none is of Mo, W, Ru, Rh or Ir, nor of an exchange between centres, a silylation, an addition to an oxo or a transfer of O.", "In 47 random cases with a rate, most of them small, a separate search from other random starts gave one over ten times higher in 1 (2%), by 300,000 times, and over ten times lower in 2.", "DFT refines only the potential's lowest saddle for a stage, unless that fails. "], "molecules": {"SiHCl2CH2CH3": {"spin": "singlet", "reacting_bonds": ["Si–H 1.48 Å, order 0.95"], "charges_e": ["Si +0.36"], "dipole_D": 2.12, "symmetry_number": 1}, "Zn(C2H5)2": {"spin": "singlet", "reacting_bonds": ["Zn–C 1.96 Å, order 0.97"], "charges_e": ["Zn +0.48"], "dipole_D": 0.13, "symmetry_number": 2}, "SiCl2(CH2CH3)2": {"spin": "singlet", "reacting_bonds": ["Si–C 1.85 Å, order 1.12"], "charges_e": ["Si +0.37"], "dipole_D": 2.41, "symmetry_number": 2}, "ZnH(C2H5)": {"spin": "singlet", "reacting_bonds": ["Zn–H 1.54 Å, order 0.94"], "charges_e": ["Zn +0.41"], "dipole_D": 0.54, "symmetry_number": 1}}, "reaction_enthalpy_at_298_K_kJ_mol": {"ωB97M-V": -45.6, "PW6B95-D3(BJ)": -40.2, "PBE0-D3(BJ)": -42.7, "r²SCAN-D4": -41.5, "CCSD(T)": -32.3, "range": "13.3 kJ/mol, 33% of their mean size", "signs": "agree"}, "of_which_zero_point_kJ_mol": -2.0, "reaction_entropy_at_298_K_J_mol_K": -22.2, "ωB97M-V_reaction_free_energy_at_1_bar_kJ_mol": {"100 °C": -37.7, "200 °C": -36.0, "300 °C": -34.6, "400 °C": -33.2}, "paths": [{"whole_spin": "singlet", "tries": 208, "path": "The lowest found. A lower one may exist.", "stages": [{"saddle_between": "the reactants' complex and the products' complex, by descents on the potential, whose saddle is like this one", "imaginary_mode_cm-1": "117i", "enthalpy_over_the_free_reactants_at_298_K_kJ_mol": {"ωB97M-V": 107.9, "PW6B95-D3(BJ)": 100.2, "PBE0-D3(BJ)": 97.1, "r²SCAN-D4": 96.3, "range": "11.6 kJ/mol, 12% of their mean size", "signs": "agree"}, "of_which_zero_point_kJ_mol": 4.8, "entropy_at_298_K_J_mol_K": -205.2, "parting": ["Si–H 1.61 Å, order 0.52", "Zn–C 2.16 Å, order 0.41"], "forming": ["Si–C 2.19 Å, order 0.64", "Zn–H 1.70 Å, order 0.43"], "other_bonds_between_the_two": ["Si–Zn 2.52 Å, order 0.33"], "charge_on_the_first_reactants_atoms_e": -0.19, "structure_Å": "C 0.00 0.00 0.00; H -0.18 -0.42 -1.01; H 1.06 0.29 0.06; H -0.16 -0.83 0.70; C -0.92 1.19 0.31; H -1.98 0.88 0.25; H -0.73 1.55 1.34; Si -0.56 2.59 -0.88; H 0.66 2.36 -1.90; Cl 1.10 3.41 0.27; Cl -1.57 4.39 -0.96; Zn -0.05 1.19 -2.91; C -2.03 1.79 -2.28; H -2.21 0.69 -2.38; H -2.78 2.07 -1.53; C -2.35 2.50 -3.61; H -2.26 3.59 -3.50; H -1.68 2.20 -4.44; H -3.38 2.28 -3.96; C 0.37 -0.13 -4.28; H 1.20 -0.77 -3.92; H 0.77 0.40 -5.17; C -0.84 -0.98 -4.67; H -0.61 -1.71 -5.46; H -1.23 -1.55 -3.81; H -1.68 -0.36 -5.04"}]}], "rates": {"°C": [100, 200, 300, 400], "log10_rate_constant_cm3_per_molecule_and_s": {"ωB97M-V": [-32.3, -29.0, -26.8, -25.2], "PW6B95-D3(BJ)": [-31.2, -28.1, -26.0, -24.6], "PBE0-D3(BJ)": [-30.8, -27.8, -25.8, -24.3], "r²SCAN-D4": [-30.7, -27.7, -25.7, -24.3], "range": [1.6, 1.3, 1.1, 0.9]}, "ωB97M-V_log10_chance_per_collision": [-22.7, -19.5, -17.3, -15.8], "ωB97M-V_limited_at_300_°C_by": "a saddle", "ωB97M-V_tunnelling_factor_at_the_highest_saddle": [1.0, 1.0, 1.0, 1.0]}, "run_times": ["search over shapes, conformers and spins, with the learned potential OrbMol-v2, 4 runs (9 to 17 atoms): 17 to 45 s each on 4 vCPUs (AMD EPYC).", "ωB97X-D3(BJ) relaxations and vibrations, and single points in four functionals, in PySCF, 3 runs (11 to 17 atoms): 283 to 1,098 s each on 8 vCPUs (AMD EPYC).", "ωB97X-D3(BJ) relaxations and vibrations, and single points in four functionals, in PySCF (9 atoms): 127 s on 4 vCPUs (AMD EPYC).", "search for a reaction's path, with the learned potential OrbMol-v2, 2 runs (26 atoms): 699 to 1,178 s each on 16 vCPUs (AMD EPYC, Intel Xeon).", "ωB97X-D3(BJ) saddle search and vibrations, and single points in four functionals, in PySCF (26 atoms): 2,927 s on 16 vCPUs (AMD EPYC).", "CCSD(T) in a triple-zeta basis, and MP2 in that and a quadruple-zeta one, in PySCF, 2 runs (9 to 11 atoms): 245 to 360 s each on 8 vCPUs (AMD EPYC).", "CCSD(T) in a triple-zeta basis, and MP2 in that and a quadruple-zeta one, in PySCF, 2 runs (15 to 17 atoms): 1,568 to 2,307 s each on 16 vCPUs (AMD EPYC)."]}